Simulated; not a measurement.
{"property": "nucleation of a metal on a surface: a small cluster, flat against heaped", "metal": "Al", "atoms": 3, "substrate": "Ru(0001), with a quarter layer of O in hcp hollows (2×2)", "series": ["Al clusters on Ru(0001), with a quarter layer of O in hcp hollows (2×2), by the number of atoms", "Clusters of 3 atoms on Ru(0001), with a quarter layer of O in hcp hollows (2×2), by the metal", "Clusters of 3 Al atoms, by the substrate"], "slab": "The slab was cut from the bulk crystal, with 4 atomic layers. The lowest 2 are held at the bulk's places. Its cell has 68 atoms.", "method": "Plane-wave PAW DFT, with a dipole correction, a 3×3 k-mesh and 0.15 eV of Gaussian smearing, from which the energies are extrapolated to none. r²SCAN+rVV10 (cutoff 570 eV) chose the structures. RPBE (510 eV) and PBEsol (510 eV) relaxed those again wherever they give a value, with no wider search. All are on r²SCAN+rVV10's lattice. In the DFT code each final energy had a search for lower electronic states with collinear spins, which doesn't try every magnetic order. There is no spin–orbit, zero-point or thermal term, and no vibrations were calculated. The free atom is in each method's lowest state, which needn't be the real atom's.", "search": "The learned potentials PET-MAD-S v1.6.0 and PET-OMat-S v1.0.0 (with D3) and a third one relaxed 390 random, grown and altered starts, and any that split or came within 4.3 Å of its periodic image was dropped. r²SCAN+rVV10 at 450 eV on a 2×2 k-mesh shifted off Γ began to relax 13 of their low structures, and went on with 6, of which 4 had the full settings. A potential also chose some of the relaxations' steps, but every structure here ends on DFT's own forces (at most 0.06 eV/Å, or 0.08 in the other relaxed methods).", "definitions": "A cluster is heaped if an atom sits on top of others, or stands over 1.2 Å above one and clearly further from the slab, so an upright one counts. Any other is called flat, and can be tilted, puckered or even three-dimensional. Either may be a saddle. One under which a bond of the slab has parted counts apart, as reacted. Reactions, alloying and defects weren't searched for. But for their difference, the energies are of the lower of flat and heaped, and a positive binding is a gain.", "known_errors": "This method missed our own marks against measurements. In r²SCAN+rVV10, dimers' binding on metals had a median error of 47% (0.09 eV; always guessing the measured median gives 34%), too strong in 6 of 14, with the right sign in 10 of 11 changes over 0.1 eV. Lone atoms' binding, nearly all on metals, had a median error of 26% (0.53 eV; always guessing the measured median gives 15%), too strong in 21 of 26, with the right sign in 48 of 62 changes over 0.1 eV. Whether the flat cluster of six is the lower gave the observed wetting in 50 of 59 pairs, and wrongly said 'wets' in 9 and 'does not wet' in 0, while guessing that metals alone are wetted gets 50. No nitride, silica or passivated face was among these. A search of twice the effort from another seed, on 25 random pairs of this sort, ended over 0.1 eV lower for 8 of 129 structures and as much higher for 1 (by at most 1.2 eV, or 11% of that one's binding against free atoms). It found 6 forms that the first hadn't, and missed 3. With a denser mesh (and a metal one layer thicker) or a wider sheet, the binding per atom of 12 clusters of four against free atoms moved by at most 0.09 eV (2%). Heaped less flat moved by at most 0.11 eV (10% of its mean size), but for one case whose new search missed the lowest heap, by 2.0 eV.", "doubts": ["Some of these results are doubtful; see the notes after them."], "energies_eV": {"binding per atom, against lone adatoms": {"r²SCAN+rVV10": 0.1, "RPBE": 0.1, "PBEsol": 0.13}, "binding of the last atom, against a lone adatom": {"r²SCAN+rVV10": 0.32, "RPBE": 0.3, "PBEsol": 0.31}, "energy per atom over the bulk metal": {"r²SCAN+rVV10": -0.47, "RPBE": -0.28, "PBEsol": -0.42}, "binding per atom, against free atoms": {"r²SCAN+rVV10": 4.21, "RPBE": 3.44, "PBEsol": 4.23}}, "agreement_on_the_sign": {"binding per atom, against lone adatoms": "all 3 methods agree"}, "forms_not_found": {"heaped": "Of the heaped structures that r²SCAN+rVV10 followed, 1 became flat."}, "reacted_over_the_lowest_intact_in_r²SCAN+rVV10_eV": -2.4, "structures_in_r²SCAN+rVV10": {"surface_cell_ang": [[10.79, 0.0], [-5.39, 9.34]], "flat": {"shape": "a line", "raised_atoms": 0, "distances_between_neighbours_ang": [2.62, 2.62], "each_atom's_nearest_in_the_slab_ang": ["O 1.83", "Ru 2.55, Ru 2.59, Ru 2.59", "O 1.83"], "heights_over_the_clean_slab's_highest_atom_but_H_ang": [0.94, 0.94, 0.94], "largest_move_of_a_slab_atom_but_H_ang": 0.3, "bader_charge_e": 3.26, "atoms'_Hirshfeld_moments_muB": [0.0, 0.0, 0.0], "moment_of_the_cell_muB": 0.0, "work_function_eV": 4.66, "binding_within_the_cluster_lifted_off_and_frozen_eV": 3.43, "binding_of_that_frozen_cluster_to_the_slab_eV": 9.19, "distance_to_its_periodic_image_ang": 5.6, "atoms_from_its_middle_ang": ["Al 1.35 -2.24 0.00", "Al -0.07 -0.04 0.00", "Al -1.27 2.29 0.00"], "nearest_slab_atoms_ang": ["O 0.00 -3.29 -0.68", "O -2.85 1.64 -0.68", "Ru 1.26 0.73 -2.03", "Ru 2.63 -1.62 -2.12", "Ru -0.08 3.08 -2.12", "Ru -1.41 0.71 -2.08", "Ru -0.09 -1.58 -2.08", "Ru -2.77 3.15 -2.11", "Ru 1.34 -3.98 -2.11", "O 2.70 1.56 -0.91"]}, "reacted": {"shape": "planar", "distances_between_neighbours_ang": [2.69, 2.69, 2.69], "each_atom's_nearest_in_the_slab_ang": ["O 1.87", "O 1.87", "O 1.87"], "heights_over_the_clean_slab's_highest_atom_but_H_ang": [0.78, 0.78, 0.78], "slab_bonds_parted": {"O–Ru": 3}, "largest_move_of_a_slab_atom_but_H_ang": 1.83, "bader_charge_e": 5.09, "atoms'_Hirshfeld_moments_muB": [0.0, 0.0, 0.0], "moment_of_the_cell_muB": 0.0, "work_function_eV": 4.44, "distance_to_its_periodic_image_ang": 8.1, "atoms_from_its_middle_ang": ["Al 0.00 -1.55 0.00", "Al -1.34 0.78 0.00", "Al 1.34 0.78 0.00"], "nearest_slab_atoms_ang": ["O 0.00 0.00 1.04", "Ru -2.68 1.55 -1.97", "Ru 0.00 -3.09 -1.97", "Ru 2.68 1.55 -1.97", "Ru -1.43 -0.83 -1.95", "Ru 0.00 1.66 -1.95", "Ru 1.43 -0.83 -1.95"]}}, "lone_adatom": {"binding_against_the_free_atom_eV": {"r²SCAN+rVV10": 4.1, "RPBE": 3.34, "PBEsol": 4.1}, "in_r²SCAN+rVV10": {"each_atom's_nearest_in_the_slab_ang": ["O 1.81"], "heights_over_the_clean_slab's_highest_atom_but_H_ang": [0.88], "largest_move_of_a_slab_atom_but_H_ang": 0.29, "bader_charge_e": 1.29, "atoms'_Hirshfeld_moments_muB": [0.0], "moment_of_the_cell_muB": 0.0, "work_function_eV": 4.84}}, "free_atom's_unpaired_electrons": {"r²SCAN+rVV10": 1.0, "RPBE": 1.0, "PBEsol": 1.0}, "bulk_metal_cohesive_energy_eV": {"r²SCAN+rVV10": 3.74, "RPBE": 3.16, "PBEsol": 3.81}, "clean_slab_in_r²SCAN+rVV10": {"work_function_eV": 5.3}, "other_runs": "Those of the lone adatom, the clean slab and the other references are in this pair's record of two atoms, and each smaller cluster's in its own.", "notes_on_the_results": {"doubts": ["With 2 and 3 Al a reacted structure lies lower in r²SCAN+rVV10, so the intact ones that the energies use are only metastable.", "The clean slab is magnetic in r²SCAN+rVV10, which may be an artefact, and the energies there include whatever of that magnetism the metal quenches."]}, "run_times": ["relaxations with a learned potential, and not DFT, 4 runs (71 atoms): 1 to 17 s each on one shared H100.", "search for a cluster's structures on the learned potential PET-MAD-S v1.6.0 (71 atoms): 721 s on 8 vCPUs (AMD EPYC).", "search for a cluster's structures on the learned potential PET-OMat-S v1.0.0 (71 atoms): 377 s on 8 vCPUs (AMD EPYC).", "r²SCAN+rVV10 points of a first look at a cluster, in the DFT code, 6 runs (71 atoms): 101 to 380 s each on 8 vCPUs (AMD EPYC, Intel Xeon).", "r²SCAN+rVV10 points of a first look at a cluster (first steps chosen on PET-OMat-S v1.0.0, corrected to them), in the DFT code, 5 runs (71 atoms): 84 to 219 s each on 8 vCPUs (AMD EPYC, Intel Xeon).", "r²SCAN+rVV10 points of a first look at a cluster (first steps chosen on PET-MAD-S v1.6.0, corrected to them), in the DFT code, 2 runs (71 atoms): 90 to 123 s each on 8 vCPUs (AMD EPYC, AMD EPYC 9755).", "r²SCAN+rVV10 points that relax a cluster (first steps chosen on PET-OMat-S v1.0.0, corrected to them), in the DFT code (71 atoms): 187 s on 8 vCPUs (Intel Xeon).", "r²SCAN+rVV10 points that relax a cluster, with the search for lower states (first steps chosen on PET-MAD-S v1.6.0, corrected to them), in the DFT code, 2 runs (71 atoms): 1,558 to 3,006 s each on 16 vCPUs (AMD EPYC, Intel Xeon 6975P-C).", "r²SCAN+rVV10 points that relax a cluster, with the search for lower states, in the DFT code, 2 runs (71 atoms): 2,229 to 3,200 s each on 16 vCPUs (AMD EPYC, Intel Xeon).", "r²SCAN+rVV10 points that relax a cluster, with the search for lower states (first steps chosen on PET-OMat-S v1.0.0, corrected to them), in the DFT code (71 atoms): 6,203 s on 16 vCPUs (Intel Xeon).", "RPBE points that relax a cluster, with the search for lower states (first steps chosen on PET-MAD-S v1.6.0, corrected to them), in the DFT code (71 atoms): 1,014 s on 16 vCPUs (Intel Xeon).", "PBEsol points that relax a cluster, with the search for lower states (first steps chosen on PET-MAD-S v1.6.0, corrected to them), in the DFT code (71 atoms): 313 s on 16 vCPUs (AMD EPYC).", "r²SCAN+rVV10 single points of a cluster lifted off its slab, with the search for lower states, in the DFT code (3 atoms): 132 s on 8 vCPUs (AMD EPYC 9755)."]}